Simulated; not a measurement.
{"material": "Fm-3m BaS(100) on P6₃/mmc SrAgP(10-12)", "family": "junctions of semiconductors and insulators", "design": {"substrate": "SrAgP", "film": "BaS", "fit": 1}, "method": "One abrupt interface between two stoichiometric slabs in vacuum, at 0 K, with the film strained to the substrate. Indices are on the axes of each space group's standard setting. Each crystal was relaxed beforehand in r²SCAN+rVV10 in VASP. The learned potential PET-MAD ranked its faces and endings, and with D3 chose the arrangement, and but for magnetic metals and some other magnets set the film's thinning and inner displacements and each slab's far face, which DFT holds as they are. r²SCAN+rVV10 in our DFT code (PAW, 480 eV, dipole correction) relaxed up to 6 Å on each side of the interface, and the same atoms of each slab alone, for up to three pairs of endings. The values are those of the pair with the highest work of separation less the cost of its two cuts, which is the potential's less what the bare slabs gain in DFT. Band edges are those of the unstrained bulk crystals in HSE06, plus any spin–orbit shift from r²SCAN in VASP, lined up by the atoms' potentials in each slab's middle, and followed to the interface along any field there.", "check_against_measurements": {"summary": "The valence offsets were compared with published measurements on 103 pairs, whatever face was measured, and the conduction offsets on 40, many of them derived from measured gaps. They were 0.91 and 0.93 eV off (root mean square). Half of the valence offsets were within 0.38 eV, but 19 missed by over 1 eV, and the worst by 3.9 eV. Sorted afterwards, those with a face that is said to be made neutral by a partly filled plane, or with a warning of a field, did no better than predicting no change, and those with a gap of over 6 eV were about 1.2 eV off. The work and the dipole are unchecked. About a fifth of the library was added after this comparison: most of its magnets, ordered alloys and semimetals, every crystal of over 24 atoms, and those with Pr, Nd or a noble gas.", "properties": {"valence offset": {"bar": "missed, with a mean error in a change of 0.92 eV, against a bar of 0.35 and 1.76 for predicting no change", "least_change_taken_as_resolved": "0.95 eV"}, "conduction offset": {"bar": "missed, with a mean error in a change of 0.70 eV, against a bar of 0.35 and 1.42 for predicting no change", "least_change_taken_as_resolved": "0.95 eV"}}}, "known_limit": "Our DFT code often warns that a k-mesh, which is shifted off Γ, lacks the crystal's symmetry. For 107 bulk crystals with that warning, the HSE06 gaps were within 0.1 eV of VASP's. Its effect on the slabs is untested.", "warnings": ["Nothing tests how far the two crystals would react in time, or whether this interface could be grown. Other faces, endings or oxygen contents can give very different values."], "caution": "Some of these results are doubtful; see the notes after them.", "substrate": {"formula": "SrAgP", "space_group": "P6_3/mmc", "lattice_lengths_A": [4.394, 4.394, 8.251], "face": "(10-12)", "cells_in_the_ending": 1, "outer_planes_before_relaxing": "AgP, Sr₂ at 0.5 Å, AgP at 0.9 Å, AgP at 2.8 Å", "on_the_relaxed_bare_face": "each element's outermost atom lies at a depth of 0.0 Å for Ag, 0.1 Å for P and 0.2 Å for Sr", "hse06_gap_eV": 0.94, "r2scan_rvv10_gap_without_spin_orbit_coupling_eV": 0.6, "spin_orbit_coupling_included": true, "bare_ionisation_energy_eV": 3.3, "bare_electron_affinity_eV": 2.36}, "film": {"formula": "BaS", "space_group": "Fm-3m", "lattice_lengths_A": [6.388, 6.388, 6.388], "face": "(100)", "cells_in_the_ending": 1, "outer_planes_before_relaxing": "BaS, BaS at 3.2 Å", "on_the_relaxed_bare_face": "each element's outermost atom lies at a depth of 0.0 Å for Ba and 0.0 Å for S", "note": "The lattice lengths are the unstrained crystal's, and the bare levels the strained film's.", "hse06_gap_eV": 3.07, "r2scan_rvv10_gap_without_spin_orbit_coupling_eV": 2.5, "spin_orbit_coupling_included": true, "bare_ionisation_energy_eV": 4.82, "bare_electron_affinity_eV": 1.75}, "fit": "5 cells of BaS(100) on 2 of SrAgP(10-12), with [011] along [1-210], in 98.6 Å² and 156 atoms; the film is strained by −0.6% and −2.7% in the plane and +0.8% along its normal", "values": {"valence_offset_eV": -2.84, "conduction_offset_eV": -0.72, "work_of_separation_J_per_m2": 0.76, "shortest_distance_across_A": 2.62, "interface_dipole_eV": -1.33, "alignment": "staggered (type II), with the lower conduction edge in BaS and the higher valence edge in SrAgP"}, "standard_errors": {"valence_offset_eV": 0.2, "conduction_offset_eV": 0.2, "interface_dipole_eV": 0.2}, "definitions": {"valence_offset_eV": "The film's valence edge less the substrate's.", "conduction_offset_eV": "The film's conduction edge less the substrate's.", "work_of_separation_J_per_m2": "The energy to part the interface into two relaxed slabs, with the film still strained.", "shortest_distance_across_A": "The shortest distance between an atom of the substrate and one of the film.", "interface_dipole_eV": "How far joining raises the film's levels against the substrate's, from where a common vacuum level puts them.", "standard_errors": "Rough allowances for tied endings, a field in a slab, charge in r²SCAN's bands or a semimetal's gap on the k-mesh. They aren't statistical, and leave out the method's own error."}, "search": ["the learned potential PET-MAD, with D3's dispersion, relaxed 32 placings, and has a work of separation of 0.84 J/m² for this one", "SrAgP ends, before relaxing and in one cell of its face, in AgP, Sr₂ at 0.5 Å, AgP at 0.9 Å, AgP at 2.8 Å", "BaS ends, before relaxing and in one cell of its face, in BaS, BaS at 3.2 Å"], "other_endings": [], "bonding": "shortest distance across 2.62 Å (S–Ag, the film's atom first); contacts within 1.17 times their covalent radii and 0.7 Å of both atoms' shortest: S–Ag 2.0 per nm² at 2.62–2.74 Å, S–Sr 4.1 per nm² at 3.10–3.44 Å, Ba–P 3.0 per nm² at 3.11–3.46 Å, Ba–Ag 2.0 per nm² at 3.43 Å, Ba–Sr 4.1 per nm² at 3.78–3.99 Å", "structure": {"cell_A": [[4.394, 0.0, 0.0], [0.0, 22.45, 0.0], [0.0, 0.0, 53.76]], "symbols": "Ag P Sr Sr Ag P Ag P Sr Sr Ag P Ag P Sr Sr Ag P Ag P Sr Sr Ag P Ag P Sr Sr Ag P Ag P Sr Sr Ag P Ag P Sr Sr Ag P Ag P Sr Sr Ag P Ag P Sr Sr Ag P Ag P Sr Sr Ag P Ag P Sr Sr Ag P Ag P Sr Sr Ag P Ag P Sr Sr Ag P Ag P Sr Sr Ag P Ag P Sr Sr Ag P Ag P Sr Sr Ag P Ba S Ba S Ba S Ba S Ba S Ba S Ba S Ba S Ba S Ba S Ba S Ba S Ba S Ba S Ba S Ba S Ba S Ba S Ba S Ba S Ba S Ba S Ba S Ba S Ba S Ba S Ba S Ba S Ba S Ba S", "substrate_atoms": 96, "positions_from_the_learned_potential_A": [[2.2, 1.33, 7.33], [0.0, 6.69, 7.35], [2.2, 4.59, 7.5], [4.39, 9.91, 7.74], [2.2, 7.66, 7.98], [0.0, 1.97, 7.98], [0.0, 3.76, 9.85], [2.2, 9.41, 9.93], [4.39, 6.97, 10.4], [2.2, 1.39, 10.47], [0.0, 10.21, 10.91], [2.2, 4.55, 10.88], [2.2, 6.31, 12.74], [4.39, 0.7, 12.74], [2.2, 9.55, 13.2], [4.39, 3.94, 13.2], [2.2, 1.56, 13.67], [0.0, 7.17, 13.67], [4.39, 8.89, 15.53], [2.2, 3.28, 15.53], [4.39, 0.91, 16.0], [2.2, 6.52, 16.0], [0.0, 4.14, 16.46], [2.2, 9.75, 16.46], [2.2, 0.25, 18.33], [4.39, 5.86, 18.33], [2.2, 3.49, 18.8], [4.39, 9.1, 18.8], [2.2, 6.72, 19.26], [0.0, 1.11, 19.26], [4.39, 2.83, 21.13], [2.2, 8.44, 21.13], [4.39, 6.07, 21.59], [2.2, 0.45, 21.59], [0.0, 9.3, 22.06], [2.2, 3.69, 22.06], [2.2, 5.38, 23.89], [4.39, 11.11, 23.84], [2.2, 8.67, 24.32], [4.39, 2.99, 24.53], [2.19, 0.61, 24.96], [4.39, 6.24, 24.89], [0.0, 8.1, 26.78], [2.2, 2.4, 26.87], [4.39, 22.17, 27.24], [2.19, 5.76, 26.98], [0.0, 2.93, 27.97], [2.2, 9.14, 27.24], [2.2, 12.56, 7.33], [0.0, 17.92, 7.35], [2.2, 15.81, 7.5], [4.39, 21.14, 7.74], [2.2, 18.88, 7.98], [0.0, 13.2, 7.98], [0.0, 14.99, 9.85], [2.2, 20.64, 9.93], [4.39, 18.2, 10.4], [2.2, 12.61, 10.47], [0.0, 21.44, 10.91], [2.2, 15.77, 10.88], [2.2, 17.54, 12.74], [4.39, 11.93, 12.74], [2.2, 20.78, 13.2], [4.39, 15.16, 13.2], [2.2, 12.79, 13.67], [0.0, 18.4, 13.67], [4.39, 20.12, 15.53], [2.2, 14.51, 15.53], [4.39, 12.13, 16.0], [2.2, 17.74, 16.0], [0.0, 15.37, 16.46], [2.2, 20.98, 16.46], [2.2, 11.47, 18.33], [4.39, 17.09, 18.33], [2.2, 14.71, 18.8], [4.39, 20.32, 18.8], [2.2, 17.95, 19.26], [0.0, 12.33, 19.26], [4.39, 14.05, 21.13], [2.2, 19.67, 21.13], [4.39, 17.29, 21.59], [2.2, 11.68, 21.59], [0.0, 20.53, 22.06], [2.2, 14.91, 22.06], [2.2, 16.59, 23.91], [4.39, 22.29, 23.91], [2.19, 19.83, 24.33], [4.39, 14.21, 24.35], [2.2, 11.81, 24.93], [4.39, 17.42, 24.81], [4.39, 19.11, 26.72], [2.19, 13.69, 26.73], [0.0, 11.28, 27.28], [2.19, 16.83, 27.09], [4.39, 14.49, 27.58], [2.19, 20.12, 27.32], [4.39, 2.93, 46.43], [2.19, 5.18, 46.41], [2.2, 5.18, 43.26], [4.39, 2.94, 43.27], [4.39, 2.93, 40.04], [2.19, 5.18, 40.04], [2.19, 5.18, 36.82], [4.39, 2.93, 36.82], [4.39, 2.91, 33.7], [2.19, 5.17, 33.7], [2.19, 5.1, 30.7], [4.39, 2.98, 30.56], [4.39, 20.89, 46.43], [2.19, 0.69, 46.41], [2.2, 0.69, 43.26], [4.39, 20.9, 43.27], [4.39, 20.89, 40.04], [2.19, 0.69, 40.04], [2.19, 0.69, 36.82], [4.39, 20.89, 36.82], [0.0, 20.91, 33.6], [2.19, 0.7, 33.6], [2.2, 0.82, 30.43], [4.39, 21.13, 30.47], [4.39, 16.4, 46.43], [2.19, 18.65, 46.41], [2.2, 18.65, 43.26], [4.39, 16.41, 43.27], [4.39, 16.4, 40.04], [2.19, 18.65, 40.04], [2.19, 18.65, 36.82], [4.39, 16.4, 36.82], [4.39, 16.42, 33.59], [2.19, 18.61, 33.47], [2.2, 18.95, 30.22], [4.39, 16.43, 29.44], [4.39, 11.91, 46.43], [2.19, 14.16, 46.41], [2.2, 14.16, 43.26], [4.39, 11.92, 43.27], [4.39, 11.91, 40.04], [2.19, 14.16, 40.04], [2.19, 14.16, 36.82], [4.39, 11.91, 36.82], [4.39, 11.9, 33.53], [2.19, 14.21, 33.42], [2.19, 14.04, 30.2], [4.39, 11.82, 30.28], [4.39, 7.42, 46.43], [2.19, 9.67, 46.41], [2.2, 9.67, 43.26], [4.39, 7.43, 43.27], [4.39, 7.42, 40.04], [2.19, 9.67, 40.04], [2.19, 9.67, 36.82], [4.39, 7.42, 36.82], [4.39, 7.44, 33.65], [2.19, 9.68, 33.6], [2.19, 9.43, 30.36], [4.39, 7.2, 30.47]], "relaxed_positions_A": [[2.2, 1.33, 7.33], [0.0, 6.69, 7.35], [2.2, 4.59, 7.5], [4.39, 9.91, 7.74], [2.2, 7.66, 7.98], [0.0, 1.97, 7.98], [0.0, 3.76, 9.85], [2.2, 9.41, 9.93], [4.39, 6.97, 10.4], [2.2, 1.39, 10.47], [0.0, 10.21, 10.91], [2.2, 4.55, 10.88], [2.2, 6.31, 12.74], [4.39, 0.7, 12.74], [2.2, 9.55, 13.2], [4.39, 3.94, 13.2], [2.2, 1.56, 13.67], [0.0, 7.17, 13.67], [4.39, 8.89, 15.53], [2.2, 3.28, 15.53], [4.39, 0.91, 16.0], [2.2, 6.52, 16.0], [0.0, 4.14, 16.46], [2.2, 9.75, 16.46], [2.2, 0.25, 18.33], [4.39, 5.86, 18.33], [2.2, 3.49, 18.8], [4.39, 9.1, 18.8], [2.2, 6.72, 19.26], [0.0, 1.11, 19.26], [4.39, 2.83, 21.13], [2.2, 8.44, 21.13], [4.39, 6.07, 21.59], [2.2, 0.45, 21.59], [0.0, 9.3, 22.06], [2.2, 3.69, 22.06], [2.2, 5.38, 23.89], [4.39, 11.1, 23.87], [2.2, 8.68, 24.33], [4.39, 2.99, 24.52], [2.2, 0.62, 24.97], [4.39, 6.22, 24.89], [-0.0, 8.08, 26.76], [2.2, 2.42, 26.92], [4.39, 22.14, 27.24], [2.2, 5.76, 26.98], [-0.0, 2.87, 28.0], [2.2, 9.1, 27.27], [2.2, 12.56, 7.33], [0.0, 17.92, 7.35], [2.2, 15.81, 7.5], [4.39, 21.14, 7.74], [2.2, 18.88, 7.98], [0.0, 13.2, 7.98], [0.0, 14.99, 9.85], [2.2, 20.64, 9.93], [4.39, 18.2, 10.4], [2.2, 12.61, 10.47], [0.0, 21.44, 10.91], [2.2, 15.77, 10.88], [2.2, 17.54, 12.74], [4.39, 11.93, 12.74], [2.2, 20.78, 13.2], [4.39, 15.16, 13.2], [2.2, 12.79, 13.67], [0.0, 18.4, 13.67], [4.39, 20.12, 15.53], [2.2, 14.51, 15.53], [4.39, 12.13, 16.0], [2.2, 17.74, 16.0], [0.0, 15.37, 16.46], [2.2, 20.98, 16.46], [2.2, 11.47, 18.33], [4.39, 17.09, 18.33], [2.2, 14.71, 18.8], [4.39, 20.32, 18.8], [2.2, 17.95, 19.26], [0.0, 12.33, 19.26], [4.39, 14.05, 21.13], [2.2, 19.67, 21.13], [4.39, 17.29, 21.59], [2.2, 11.68, 21.59], [0.0, 20.53, 22.06], [2.2, 14.91, 22.06], [2.2, 16.59, 23.91], [4.39, 22.29, 23.94], [2.2, 19.83, 24.34], [4.39, 14.21, 24.35], [2.2, 11.84, 24.94], [4.39, 17.41, 24.84], [4.39, 19.09, 26.73], [2.2, 13.67, 26.76], [-0.0, 11.24, 27.28], [2.2, 16.81, 27.09], [4.39, 14.46, 27.6], [2.2, 20.1, 27.35], [4.4, 2.92, 46.45], [2.2, 5.17, 46.44], [2.2, 5.17, 43.29], [4.39, 2.93, 43.29], [4.39, 2.92, 40.06], [2.19, 5.16, 40.06], [2.19, 5.16, 36.84], [4.39, 2.92, 36.84], [4.39, 2.88, 33.72], [2.19, 5.15, 33.72], [2.19, 5.06, 30.69], [4.39, 2.93, 30.62], [4.4, 20.88, 46.45], [2.2, 0.68, 46.44], [2.2, 0.68, 43.29], [4.39, 20.89, 43.29], [4.39, 20.88, 40.06], [2.19, 0.68, 40.06], [2.19, 0.68, 36.84], [4.39, 20.88, 36.84], [-0.0, 20.9, 33.61], [2.19, 0.68, 33.65], [2.2, 0.79, 30.39], [4.39, 21.1, 30.52], [4.4, 16.39, 46.45], [2.2, 18.64, 46.44], [2.2, 18.64, 43.29], [4.39, 16.4, 43.29], [4.39, 16.39, 40.06], [2.19, 18.64, 40.06], [2.19, 18.64, 36.84], [4.39, 16.39, 36.84], [4.39, 16.4, 33.58], [2.19, 18.61, 33.53], [2.2, 18.93, 30.23], [4.39, 16.41, 29.53], [4.4, 11.9, 46.45], [2.2, 14.15, 46.44], [2.2, 14.15, 43.29], [4.39, 11.91, 43.29], [4.39, 11.9, 40.06], [2.19, 14.15, 40.06], [2.19, 14.15, 36.84], [4.39, 11.9, 36.84], [4.39, 11.88, 33.54], [2.19, 14.19, 33.48], [2.2, 14.01, 30.2], [4.39, 11.78, 30.34], [4.4, 7.41, 46.45], [2.2, 9.66, 46.44], [2.2, 9.66, 43.29], [4.39, 7.42, 43.29], [4.39, 7.41, 40.06], [2.19, 9.66, 40.06], [2.19, 9.66, 36.84], [4.39, 7.41, 36.84], [4.39, 7.42, 33.67], [2.19, 9.66, 33.65], [2.19, 9.41, 30.38], [4.39, 7.16, 30.54]], "largest_force_eV_per_A": 0.046}, "notes_on_the_results": {"warnings": ["In r²SCAN's narrower gaps the two crystals' bands overlap, so charge that passes between them may make the offsets too small."]}, "run_times": ["structure search with the learned potential PET-MAD and D3 (156 atoms): 202 s on 16 vCPUs (AMD EPYC).", "r²SCAN+rVV10 potentials and edges of a bulk crystal in our DFT code, 2 runs (2 to 6 atoms): 4 to 5 s each on 16 vCPUs (AMD EPYC).", "HSE06 band edges of a bulk crystal in our DFT code, 2 runs (2 to 6 atoms): 8 to 20 s each on 16 vCPUs (AMD EPYC, Intel Xeon).", "r²SCAN+rVV10 relaxation of a slab in our DFT code, 3 runs (60 to 156 atoms): 62 to 863 s each on 16 vCPUs (AMD EPYC, Intel Xeon).", "r²SCAN+rVV10 single point of a slab in our DFT code, 3 runs (60 to 156 atoms): 61 to 582 s each on 16 vCPUs (AMD EPYC, Intel Xeon)."]}